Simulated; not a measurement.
{"series": "Zn clusters on hydroxylated α-Al₂O₃(0001), with 15.3 bridging OH per nm²", "what_changes": "the number of atoms", "about": "These values are gathered from the members' own records, and the series may have further members that aren't given here. A pair of members is compared in the methods that have both. The methods disagree on it if two put it in opposite orders, each by more than any stated margin, and it's otherwise too close to tell if one is within that margin. Signs are counted likewise. A percentage is null where the mean size is within the margin. Agreement between methods doesn't show that they're right.", "quantities": [{"quantity": "binding of the last atom, against a lone adatom, in eV", "methods_and_checks": ["Slab DFT in our DFT code, on the lowest flat and heaped clusters that a search with learned potentials and DFT found. Each semilocal method relaxed those, and any hybrid's or VASP's values are single points. A positive binding is a gain. One that breaks or much stretches a bond of the slab counts as reacted, and is used only where no other was found, or where most clusters react. A cluster is heaped if an atom sits on top of others, or stands over 1.2 Å above one and clearly further from the slab, so an upright one counts. Any other is called flat, and can be tilted, puckered or even three-dimensional. Either may be a saddle. This method missed our own marks against measurements. In r²SCAN+rVV10, dimers' binding on metals had a median error of 47% (0.09 eV; always guessing the measured median gives 34%), too strong in 6 of 14, with the right sign in 10 of 11 changes over 0.1 eV. Lone atoms' binding, nearly all on metals, had a median error of 26% (0.53 eV; always guessing the measured median gives 15%), too strong in 21 of 26, with the right sign in 48 of 62 changes over 0.1 eV. Whether the flat cluster of six is the lower gave the observed wetting in 50 of 59 pairs, and wrongly said 'wets' in 9 and 'does not wet' in 0, while guessing that metals alone are wetted gets 50. No nitride, silica or passivated face was among these. The search can miss a form's lowest cluster, and the slab, its mesh or a sheet's cell can be too small. A search of twice the effort from another seed, on 25 random pairs whose surface mostly stays intact, ended over 0.1 eV lower for 8 of 129 structures and as much higher for 1 (by at most 1.2 eV, or 11% of that one's binding against free atoms). It found 6 forms that the first hadn't, and missed 3. With a denser mesh (and a metal one layer thicker) or a wider sheet, the binding per atom of 12 clusters of four against free atoms moved by at most 0.09 eV (2%). Heaped less flat moved by at most 0.11 eV (10% of its mean size), but for one case whose new search missed the lowest heap, by 2.0 eV."], "members": [{"member": "2 atoms", "note": "Its own record lists doubts.", "r²SCAN+rVV10": 0.02, "PBEsol": 0.09, "HSE06+D3(BJ)": 0.04}, {"member": "3 atoms", "note": "Its flat form's atoms differ in height by 1.0 Å, so that form isn't a level layer. Its own record lists doubts.", "r²SCAN+rVV10": 0.46, "PBEsol": 0.51}, {"member": "4 atoms", "note": "Its flat form's atoms differ in height by 0.9 Å, so that form isn't a level layer. Its own record lists doubts.", "r²SCAN+rVV10": 0.82, "PBEsol": 0.96, "rev-vdW-DF2": 0.4}, {"member": "5 atoms", "note": "Its flat form's atoms differ in height by 1.1 Å, so that form isn't a level layer. Its own record lists doubts.", "r²SCAN+rVV10": 0.35, "PBEsol": 0.38, "rev-vdW-DF2": 0.17}, {"member": "6 atoms", "note": "Its flat form's atoms differ in height by 0.8 Å, so that form isn't a level layer.", "r²SCAN+rVV10": 0.45, "PBEsol": 0.5, "rev-vdW-DF2": 0.14}], "agreement": {"margin": 0.05, "all methods": {"on_each_member's_sign": {"agree": 4, "disagree": 0, "too_close_to_tell": 1}, "on_each_pair's_order": {"agree": 8, "disagree": 0, "too_close_to_tell": 2}}, "PBEsol against r²SCAN+rVV10": {"on_each_member's_sign": {"agree": 4, "disagree": 0, "too_close_to_tell": 1}, "on_each_pair's_order": {"agree": 9, "disagree": 0, "too_close_to_tell": 1}, "mean_difference": 0.068, "mean_absolute_difference_as_percent_of_the_mean_size": 16.2, "mean_absolute_difference_in_changes_between_members_as_percent_of_their_mean_size": 14.0}, "rev-vdW-DF2 against r²SCAN+rVV10": {"on_each_member's_sign": {"agree": 3, "disagree": 0}, "on_each_pair's_order": {"agree": 2, "disagree": 0, "too_close_to_tell": 1}, "mean_difference": -0.303, "mean_absolute_difference_as_percent_of_the_mean_size": 56.2, "mean_absolute_difference_in_changes_between_members_as_percent_of_their_mean_size": 51.1}}}, {"quantity": "energy per atom over the bulk metal, in eV", "methods_and_checks": ["Slab DFT in our DFT code, on the lowest flat and heaped clusters that a search with learned potentials and DFT found. Each semilocal method relaxed those, and any hybrid's or VASP's values are single points. A positive binding is a gain. One that breaks or much stretches a bond of the slab counts as reacted, and is used only where no other was found, or where most clusters react. A cluster is heaped if an atom sits on top of others, or stands over 1.2 Å above one and clearly further from the slab, so an upright one counts. Any other is called flat, and can be tilted, puckered or even three-dimensional. Either may be a saddle. This method missed our own marks against measurements. In r²SCAN+rVV10, dimers' binding on metals had a median error of 47% (0.09 eV; always guessing the measured median gives 34%), too strong in 6 of 14, with the right sign in 10 of 11 changes over 0.1 eV. Lone atoms' binding, nearly all on metals, had a median error of 26% (0.53 eV; always guessing the measured median gives 15%), too strong in 21 of 26, with the right sign in 48 of 62 changes over 0.1 eV. Whether the flat cluster of six is the lower gave the observed wetting in 50 of 59 pairs, and wrongly said 'wets' in 9 and 'does not wet' in 0, while guessing that metals alone are wetted gets 50. No nitride, silica or passivated face was among these. The search can miss a form's lowest cluster, and the slab, its mesh or a sheet's cell can be too small. A search of twice the effort from another seed, on 25 random pairs whose surface mostly stays intact, ended over 0.1 eV lower for 8 of 129 structures and as much higher for 1 (by at most 1.2 eV, or 11% of that one's binding against free atoms). It found 6 forms that the first hadn't, and missed 3. With a denser mesh (and a metal one layer thicker) or a wider sheet, the binding per atom of 12 clusters of four against free atoms moved by at most 0.09 eV (2%). Heaped less flat moved by at most 0.11 eV (10% of its mean size), but for one case whose new search missed the lowest heap, by 2.0 eV."], "members": [{"member": "2 atoms", "note": "Its own record lists doubts.", "r²SCAN+rVV10": 1.4, "PBEsol": 1.4}, {"member": "3 atoms", "note": "Its flat form's atoms differ in height by 1.0 Å, so that form isn't a level layer. Its own record lists doubts.", "r²SCAN+rVV10": 1.26, "PBEsol": 1.24, "rev-vdW-DF2": 0.87}, {"member": "4 atoms", "note": "Its flat form's atoms differ in height by 0.9 Å, so that form isn't a level layer. Its own record lists doubts.", "r²SCAN+rVV10": 1.09, "PBEsol": 1.05, "rev-vdW-DF2": 0.79}, {"member": "5 atoms", "note": "Its flat form's atoms differ in height by 1.1 Å, so that form isn't a level layer. Its own record lists doubts.", "r²SCAN+rVV10": 1.09, "PBEsol": 1.05, "rev-vdW-DF2": 0.78}, {"member": "6 atoms", "note": "Its flat form's atoms differ in height by 0.8 Å, so that form isn't a level layer.", "r²SCAN+rVV10": 1.07, "PBEsol": 1.04, "rev-vdW-DF2": 0.78}], "agreement": {"margin": 0.04, "all methods": {"on_each_member's_sign": {"agree": 5, "disagree": 0}, "on_each_pair's_order": {"agree": 7, "disagree": 0, "too_close_to_tell": 3}}, "PBEsol against r²SCAN+rVV10": {"on_each_member's_sign": {"agree": 5, "disagree": 0}, "on_each_pair's_order": {"agree": 7, "disagree": 0, "too_close_to_tell": 3}, "mean_difference": -0.026, "mean_absolute_difference_as_percent_of_the_mean_size": 2.2, "mean_absolute_difference_in_changes_between_members_as_percent_of_their_mean_size": 12.0}, "rev-vdW-DF2 against r²SCAN+rVV10": {"on_each_member's_sign": {"agree": 4, "disagree": 0}, "on_each_pair's_order": {"agree": 3, "disagree": 0, "too_close_to_tell": 3}, "mean_difference": -0.323, "mean_absolute_difference_as_percent_of_the_mean_size": 28.6, "mean_absolute_difference_in_changes_between_members_as_percent_of_their_mean_size": 54.4}}}, {"quantity": "heaped less flat, for the whole cluster (positive if flat is lower), in eV", "methods_and_checks": ["Slab DFT in our DFT code, on the lowest flat and heaped clusters that a search with learned potentials and DFT found. Each semilocal method relaxed those, and any hybrid's or VASP's values are single points. A positive binding is a gain. One that breaks or much stretches a bond of the slab counts as reacted, and is used only where no other was found, or where most clusters react. A cluster is heaped if an atom sits on top of others, or stands over 1.2 Å above one and clearly further from the slab, so an upright one counts. Any other is called flat, and can be tilted, puckered or even three-dimensional. Either may be a saddle. This method missed our own marks against measurements. In r²SCAN+rVV10, dimers' binding on metals had a median error of 47% (0.09 eV; always guessing the measured median gives 34%), too strong in 6 of 14, with the right sign in 10 of 11 changes over 0.1 eV. Lone atoms' binding, nearly all on metals, had a median error of 26% (0.53 eV; always guessing the measured median gives 15%), too strong in 21 of 26, with the right sign in 48 of 62 changes over 0.1 eV. Whether the flat cluster of six is the lower gave the observed wetting in 50 of 59 pairs, and wrongly said 'wets' in 9 and 'does not wet' in 0, while guessing that metals alone are wetted gets 50. No nitride, silica or passivated face was among these. The search can miss a form's lowest cluster, and the slab, its mesh or a sheet's cell can be too small. A search of twice the effort from another seed, on 25 random pairs whose surface mostly stays intact, ended over 0.1 eV lower for 8 of 129 structures and as much higher for 1 (by at most 1.2 eV, or 11% of that one's binding against free atoms). It found 6 forms that the first hadn't, and missed 3. With a denser mesh (and a metal one layer thicker) or a wider sheet, the binding per atom of 12 clusters of four against free atoms moved by at most 0.09 eV (2%). Heaped less flat moved by at most 0.11 eV (10% of its mean size), but for one case whose new search missed the lowest heap, by 2.0 eV."], "members": [{"member": "4 atoms", "note": "Its flat form's atoms differ in height by 0.9 Å, so that form isn't a level layer. Its own record lists doubts.", "r²SCAN+rVV10": -0.6, "PBEsol": -0.69, "rev-vdW-DF2": -0.31, "HSE06+D3(BJ)": -0.42}, {"member": "5 atoms", "note": "Its flat form's atoms differ in height by 1.1 Å, so that form isn't a level layer. Its own record lists doubts.", "r²SCAN+rVV10": -0.56, "PBEsol": -0.63, "rev-vdW-DF2": -0.29}, {"member": "6 atoms", "note": "Its flat form's atoms differ in height by 0.8 Å, so that form isn't a level layer.", "r²SCAN+rVV10": -0.18, "PBEsol": -0.3, "rev-vdW-DF2": -0.1, "HSE06+D3(BJ)": -0.16}], "agreement": {"margin": 0.05, "all methods": {"on_each_member's_sign": {"agree": 3, "disagree": 0}, "on_each_pair's_order": {"agree": 2, "disagree": 0, "too_close_to_tell": 1}}, "PBEsol against r²SCAN+rVV10": {"on_each_member's_sign": {"agree": 3, "disagree": 0}, "on_each_pair's_order": {"agree": 2, "disagree": 0, "too_close_to_tell": 1}, "mean_difference": -0.0933, "mean_absolute_difference_as_percent_of_the_mean_size": 20.9, "mean_absolute_difference_in_changes_between_members_as_percent_of_their_mean_size": 11.9}, "rev-vdW-DF2 against r²SCAN+rVV10": {"on_each_member's_sign": {"agree": 3, "disagree": 0}, "on_each_pair's_order": {"agree": 2, "disagree": 0, "too_close_to_tell": 1}, "mean_difference": 0.213, "mean_absolute_difference_as_percent_of_the_mean_size": 47.8, "mean_absolute_difference_in_changes_between_members_as_percent_of_their_mean_size": 50.0}, "HSE06+D3(BJ) against r²SCAN+rVV10": {"on_each_member's_sign": {"agree": 2, "disagree": 0}, "on_each_pair's_order": {"agree": 1, "disagree": 0}, "mean_difference": 0.1, "mean_absolute_difference_as_percent_of_the_mean_size": 25.6, "mean_absolute_difference_in_changes_between_members_as_percent_of_their_mean_size": 38.1}}}]}